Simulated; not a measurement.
{"property": "segregation of a dopant, solute or vacancy to a planar fault", "host": "TiN", "host_structure": "rock-salt", "fault": "top of the slip by 1/2[1 -1 0] on (1 1 0)", "guest": "C on a site of N", "series": ["Guests on sites of N at the top of the slip by 1/2[1 -1 0] on (1 1 0) in rock-salt TiN"], "definition": "A segregation energy is that of the cell with the guest at a site, less that with it at the reference, 11.4 Å from the fault's middle. A negative one means that the fault binds the guest. The crystal has slipped by 0.50 of the vector, where its energy is highest, so a negative one lowers the barrier to slip.", "method": "r²SCAN, with plane waves and PAW, in a fixed periodic cell of 120 sites, in which the faults lie 23 Å apart and the guest 7.3 Å from its images. The learned potential PET-MAD, which knows no charge, relaxed 15 starts, with the guest or its neighbours pushed off each site. r²SCAN relaxed every atom, from each ideal site, keeping each start's symmetry, with each atomic plane's centre held sideways. The plane waves faded out smoothly about a cutoff of 510 eV, with Gaussian smearing of 0.2 eV, and energies are taken to zero width. It was relaxed on 4×4×1 k-points, and its energy is on 10×10×2. The DFT code's search for lower electronic states ran on each final structure, on the coarser mesh, and included magnetic ones. PBEsol and RPBE repeated the main sites as single points on r²SCAN's structures, at 480 and 480 eV. The structures were scaled by 0.993 for PBEsol and 1.010 for RPBE, which brings the pure host to that functional's own volume. There is no spin–orbit coupling, and no vibration or temperature. Neighbours are listed out to 2.58 Å, or to 1.22 times the nearest one's distance if that is more.", "known_errors": "These segregation energies haven't been checked against measurements. Wider or longer cells, or denser k-meshes, moved the energies of ten substitutional solutes in nonmagnetic elemental metals by 0.005 eV (5%) on average, and at most by 0.02. Larger cells weren't tried in compounds. A search with three times the starts and no symmetry changed one of 13 cases drawn at random, none of them an interstitial, by over 0.01 eV. That was Ni in TiN, by 0.06, which can leave its site in several directions. A metal's expansion is an estimate, corrected by the finer mesh's stress and a guessed stiffness, and can differ by 0.05 Å from its relaxed structure's.", "segregation_energy_on_the_site_nearest_the_fault's_middle_eV": {"r2SCAN": 0.454, "PBEsol": 0.461, "RPBE": 0.467}, "agreement": "The methods agree on the sign. They span 0.013, or 3% of their mean size.", "lowest_site_near_the_fault": {"height_ang": 2.4, "segregation_energy_eV": {"r2SCAN": -0.086, "PBEsol": -0.061, "RPBE": -0.068}}, "sites": [{"height_ang": 0.98, "segregation_energy_eV": {"r2SCAN": 0.454, "PBEsol": 0.461, "RPBE": 0.467}, "r2SCAN": {"without_the_guest": {"neighbours_ang": "1 Ti at 1.997, 2 Ti at 2.065, 2 Ti at 2.116", "bader_charge_e": -1.76}, "neighbours_ang": "1 Ti at 1.998, 2 Ti at 2.070, 2 Ti at 2.104", "move_off_the_site_ang": 0.03, "bader_charge_e": -1.86, "segregation_on_the_coarser_mesh_eV": 0.465}}, {"height_ang": 2.4, "segregation_energy_eV": {"r2SCAN": -0.086, "PBEsol": -0.061, "RPBE": -0.068}, "r2SCAN": {"without_the_guest": {"neighbours_ang": "2 Ti at 2.047, 2 Ti at 2.116, 2 Ti at 2.126", "bader_charge_e": -1.85}, "neighbours_ang": "2 Ti at 2.057, 2 Ti at 2.090, 2 Ti at 2.130", "move_off_the_site_ang": 0.02, "bader_charge_e": -1.99, "segregation_on_the_coarser_mesh_eV": -0.079}}, {"height_ang": 3.92, "segregation_energy_eV": {"r2SCAN": 0.037}, "r2SCAN": {"without_the_guest": {"neighbours_ang": "4 Ti at 2.117, 2 Ti at 2.128", "bader_charge_e": -1.83}, "neighbours_ang": "2 Ti at 2.096, 2 Ti at 2.103, 2 Ti at 2.110", "move_off_the_site_ang": 0.0, "bader_charge_e": -1.97, "segregation_on_the_coarser_mesh_eV": 0.043}}, {"height_ang": 9.9, "segregation_energy_eV": {"r2SCAN": 0.011}, "r2SCAN": {"without_the_guest": {"neighbours_ang": "4 Ti at 2.116, 2 Ti at 2.121", "bader_charge_e": -1.83}, "neighbours_ang": "2 Ti at 2.092, 2 Ti at 2.099, 2 Ti at 2.104", "move_off_the_site_ang": 0.0, "bader_charge_e": -1.98, "segregation_on_the_coarser_mesh_eV": 0.022}}, {"height_ang": 11.39, "role": "the reference", "stands_at_eV": 0.0, "r2SCAN": {"without_the_guest": {"neighbours_ang": "6 Ti at 2.117", "bader_charge_e": -1.83}, "neighbours_ang": "2 Ti at 2.090, 4 Ti at 2.099", "move_off_the_site_ang": 0.0, "bader_charge_e": -1.98}}], "relaxation_volume_at_the_reference_from_the_cell's_pressure_r2SCAN_ang3": 1.2, "clean_fault_r2SCAN": {"energy_mJ_per_m2": 1446, "expansion_along_the_normal_ang": 0.37, "volume_for_each_site_ang3": 9.63}, "perfect_crystal_r2SCAN": {"space_group": "Fm-3m (225)", "unstrained_cell_to_which_the_indices_refer": {"a_ang": 4.232, "b_ang": 4.232, "c_ang": 4.232, "alpha": 90.0, "beta": 90.0, "gamma": 90.0}, "bulk_modulus_at_fixed_shape_and_sites_GPa": 296}, "structures_r2SCAN": {"about": "The atoms are those nearest the guest, in Å from it, with z along the fault's normal.", "cell_ang": [[5.985, -4.232, 0.0], [5.985, 4.232, 0.0], [0.0, -2.116, 22.804]], "at_a_height_of_0.98_ang": ["C 0.000 0.000 0.000", "Ti 0.000 0.000 -1.998", "Ti -1.487 0.000 1.439", "Ti 1.487 0.000 1.439", "Ti 0.000 2.103 0.038", "Ti 0.000 -2.105 0.039", "N 0.000 2.124 -1.964", "N 0.000 -2.126 -1.964", "N -1.498 -2.118 1.447", "N 1.498 -2.118 1.447", "N -1.498 2.117 1.447", "N 1.498 2.117 1.447", "N 0.000 0.000 2.977", "N 3.023 0.000 0.039", "N -3.023 0.000 0.039", "Ti 2.990 0.000 -1.958", "Ti -2.990 0.000 -1.958", "Ti 0.000 -2.114 2.954", "Ti 0.000 2.112 2.955", "Ti 2.993 -2.117 0.051", "Ti -2.993 -2.117 0.051", "N -1.509 -0.001 -3.373", "N 1.509 -0.001 -3.373"], "at_the_reference": ["C 0.000 0.000 0.000", "Ti 0.000 2.090 0.000", "Ti 0.000 -2.090 0.000", "Ti 1.485 0.000 1.484", "Ti 1.485 0.000 -1.484", "Ti -1.485 0.000 1.484", "Ti -1.485 0.000 -1.484", "N 1.501 -2.121 1.499", "N 1.501 2.121 -1.499", "N -1.501 2.121 1.500", "N -1.501 -2.121 -1.500", "N 1.501 2.121 1.500", "N 1.501 -2.121 -1.500", "N -1.501 -2.121 1.499", "N -1.501 2.121 -1.499", "N 3.001 0.000 0.000", "N -3.001 0.000 0.000", "N 0.000 0.000 3.004", "N 0.000 0.000 -3.004", "Ti -2.993 -2.116 0.000", "Ti 2.993 -2.116 0.000", "Ti 0.000 -2.122 3.003", "Ti 0.000 2.122 -3.003", "Ti 0.000 2.122 3.003", "Ti 0.000 -2.122 -3.003"]}, "run_times": ["r²SCAN relaxation of the perfect crystal, in the DFT code (2 atoms): 21 s on 8 vCPUs (AMD EPYC).", "r²SCAN single points of the perfect crystal, in the DFT code (30 atoms): 442 s on 8 vCPUs (AMD EPYC).", "r²SCAN relaxations and single points along a slip, in the DFT code, 6 runs (30 atoms): 153 to 212 s each on 16 vCPUs (AMD EPYC).", "a search of a guest's sites and forms on the learned potential PET-MAD (120 atoms): 37 s on 16 vCPUs (AMD EPYC).", "r²SCAN runs of the wide cell without a guest, in the DFT code, 2 runs (120 atoms): 212 to 891 s each on 16 vCPUs (AMD EPYC, AMD EPYC 9755).", "r²SCAN relaxation and single point of a guest at one site, in the DFT code, 5 runs (120 atoms): 886 to 1,930 s each on 16 vCPUs (AMD EPYC, Intel Xeon).", "PBEsol search for the perfect crystal's volume, in the DFT code (2 atoms): 8 s on 8 vCPUs (AMD EPYC).", "PBEsol single points on r²SCAN's structures, in the DFT code, 3 runs (120 atoms): 325 to 490 s each on 16 vCPUs (AMD EPYC, AMD EPYC 9R45, Intel Xeon Platinum 8488C).", "RPBE search for the perfect crystal's volume, in the DFT code (2 atoms): 6 s on 8 vCPUs (AMD EPYC).", "RPBE single points on r²SCAN's structures, in the DFT code, 3 runs (120 atoms): 338 to 1,299 s each on 16 vCPUs (AMD EPYC, Intel Xeon, Intel Xeon 6975P-C)."]}